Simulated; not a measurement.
{"material": "P3₂21 SiO₂(10-10) on Fm-3m HfO₂(110)", "family": "junctions of semiconductors and insulators", "design": {"substrate": "HfO2 Fm-3m", "film": "SiO2", "fit": 1}, "method": "One abrupt interface between two stoichiometric slabs in vacuum, at 0 K, with the film strained to the substrate. Indices are on the axes of each space group's standard setting. Each crystal was relaxed beforehand in r²SCAN+rVV10 in VASP. The learned potential PET-MAD ranked its faces and endings, and with D3 chose the arrangement, and but for magnetic metals and some other magnets set the film's thinning and inner displacements and each slab's far face, which DFT holds as they are. r²SCAN+rVV10 in our DFT code (PAW, 480 eV, dipole correction) relaxed up to 6 Å on each side of the interface, and the same atoms of each slab alone, for up to three pairs of endings. The values are those of the pair with the highest work of separation less the cost of its two cuts, which is the potential's less what the bare slabs gain in DFT. That pair's bare film is then compared, by its shape, with a table, made once beforehand, of the substrates that this library's calculations relaxed for the same cut of its face. Here the most like of them lies clearly above the lowest in a cell that tiles this one, of those with no more paired anions. So the film is also started from that lowest slab, strained to fit, and relaxed and run in the same way as the search's. It ends 0.32 J/m² lower, so the work of separation, the film's bare levels and the dipole are that film's. The field that carries the film's band edges to the interface in the joined cell is still fitted with the search's own film. Band edges are those of the unstrained bulk crystals in HSE06, plus any spin–orbit shift, lined up by the atoms' potentials in each slab's middle, and followed to the interface along any field there. The spin–orbit shifts of HfO₂ are from r²SCAN in VASP.", "check_against_measurements": {"summary": "The valence offsets were compared with published measurements on 103 pairs, whatever face was measured, and the conduction offsets on 40, many of them derived from measured gaps. They were 0.91 and 0.93 eV off (root mean square). Half of the valence offsets were within 0.38 eV, but 19 missed by over 1 eV, and the worst by 3.9 eV. Sorted afterwards, those with a face that is said to be made neutral by a partly filled plane, or with a warning of a field, did no better than predicting no change, and those with a gap of over 6 eV were about 1.2 eV off. The work and the dipole are unchecked. About a fifth of the library was added after this comparison: most of its magnets, ordered alloys and semimetals, every crystal of over 24 atoms, and those with Pr, Nd or a noble gas.", "properties": {"valence offset": {"bar": "missed, with a mean error in a change of 0.92 eV, against a bar of 0.35 and 1.76 for predicting no change", "least_change_taken_as_resolved": "0.95 eV"}, "conduction offset": {"bar": "missed, with a mean error in a change of 0.70 eV, against a bar of 0.35 and 1.42 for predicting no change", "least_change_taken_as_resolved": "0.95 eV"}}}, "known_limit": "Our DFT code often warns that a k-mesh, which is shifted off Γ, lacks the crystal's symmetry. For 107 bulk crystals with that warning, the HSE06 gaps were within 0.1 eV of VASP's. Its effect on the slabs is untested.", "warnings": ["Nothing tests how far the two crystals would react in time, or whether this interface could be grown. Other faces, endings or oxygen contents can give very different values."], "caution": "Some of these results are doubtful; see the notes after them.", "substrate": {"formula": "HfO2", "space_group": "Fm-3m", "lattice_lengths_A": [5.038, 5.038, 5.038], "face": "(110)", "cells_in_the_ending": 1, "outer_planes_before_relaxing": "HfO₂, HfO₂ at 1.8 Å", "on_the_relaxed_bare_face": "each element's outermost atom lies at a depth of 0.0 Å for O and 0.3 Å for Hf", "hse06_gap_eV": 5.43, "r2scan_rvv10_gap_without_spin_orbit_coupling_eV": 4.29, "spin_orbit_coupling_included": true, "bare_ionisation_energy_eV": 6.62, "bare_electron_affinity_eV": 1.19}, "film": {"formula": "SiO2", "space_group": "P3_221", "lattice_lengths_A": [4.874, 4.874, 5.383], "face": "(10-10)", "cells_in_the_ending": 1, "outer_planes_before_relaxing": "O, SiO at 0.7 Å, SiO at 1.2 Å, O at 1.9 Å", "on_the_relaxed_bare_face": "each element's outermost atom lies at a depth of 0.0 Å for O and 1.2 Å for Si", "note": "The lattice lengths are the unstrained crystal's, and the bare levels the strained film's.", "hse06_gap_eV": 7.86, "r2scan_rvv10_gap_without_spin_orbit_coupling_eV": 6.59, "spin_orbit_coupling_included": false, "bare_ionisation_energy_eV": null, "bare_electron_affinity_eV": null}, "fit": "2 cells of SiO₂(10-10) on 3 of HfO₂(110), with [1-210] along [001], in 53.8 Å² and 189 atoms; the film is strained by +3.4% and −0.7% in the plane and −0.4% along its normal", "values": {"valence_offset_eV": -0.03, "conduction_offset_eV": 2.4, "work_of_separation_J_per_m2": 2.75, "shortest_distance_across_A": 1.62, "interface_dipole_eV": null, "alignment": "between types I and II, as the two valence edges are nearly level"}, "standard_errors": {}, "definitions": {"valence_offset_eV": "The film's valence edge less the substrate's.", "conduction_offset_eV": "The film's conduction edge less the substrate's.", "work_of_separation_J_per_m2": "The energy to part the interface into two relaxed slabs, with the film still strained.", "shortest_distance_across_A": "The shortest distance between an atom of the substrate and one of the film.", "interface_dipole_eV": "How far joining raises the film's levels against the substrate's, from where a common vacuum level puts them."}, "search": ["the learned potential PET-MAD, with D3's dispersion, relaxed 32 placings of 2 pairs of endings, and has a work of separation of 3.00 J/m² for this one, against its own bare slabs", "HfO₂ ends, before relaxing and in one cell of its face, in HfO₂, HfO₂ at 1.8 Å", "SiO₂ ends, before relaxing and in one cell of its face, in O, SiO at 0.7 Å, SiO at 1.2 Å, O at 1.9 Å", "SiO₂ is chiral, and the search may have laid it in either hand"], "other_endings": ["with SiO₂ ending in O, Si at 0.6 Å, O at 1.1 Å, O at 1.7 Å, the search's own cells rank 0.46 J/m² behind in the same DFT, and that pair was taken no further"], "bonding": "shortest distance across 1.62 Å (Si–O, the film's atom first); contacts within 1.17 times their covalent radii and 0.7 Å of both atoms' shortest: Si–O 3.7 per nm² at 1.62–1.64 Å, O–Hf 3.7 per nm² at 1.93–1.99 Å", "structure": {"cell_A": [[0.0, 5.038, 0.0], [-10.687, 0.0, 0.0], [0.0, 0.0, 53.76]], "symbols": "Hf O O Hf O O Hf O O Hf O O Hf O O Hf O O Hf O O Hf O O Hf O O Hf O O Hf O O Hf O O Hf O O Hf O O Hf O O Hf O O Hf O O Hf O O Hf O O Hf O O Hf O O Hf O O Hf O O Hf O O Hf O O Hf O O Hf O O Hf O O Hf O O Hf O O Hf O O Hf O O Hf O O O Si O O O Si Si O O O Si O O O Si Si O O O Si O O O Si Si O O O Si O O O Si Si O O O Si O O O Si Si O O O Si O O O Si Si O O O Si O O O Si Si O O O Si O O O Si Si O O O Si O O O Si Si O O O Si O O O Si Si O O", "substrate_atoms": 99, "positions_from_the_learned_potential_A": [[-3.56, 5.03, 6.86], [-5.34, 1.21, 6.61], [-5.34, 3.82, 6.6], [-5.34, 2.52, 8.26], [-3.56, 3.76, 8.43], [-7.12, 1.26, 8.43], [-7.13, 0.0, 10.28], [-5.34, 1.26, 10.21], [-5.34, 3.78, 10.21], [-5.34, 2.52, 12.0], [-7.12, 3.78, 12.0], [-3.56, 1.26, 12.0], [-7.12, 0.0, 13.78], [-5.34, 1.26, 13.78], [-5.34, 3.78, 13.78], [-5.34, 2.52, 15.56], [-7.12, 3.78, 15.56], [-7.12, 1.26, 15.56], [-7.12, 0.0, 17.34], [-5.34, 1.26, 17.34], [-5.34, 3.78, 17.34], [-5.34, 2.52, 19.12], [-7.12, 3.78, 19.12], [-7.12, 1.26, 19.12], [-7.16, 5.02, 20.96], [-5.41, 1.19, 20.91], [-5.17, 3.69, 20.96], [-5.37, 2.4, 22.67], [-6.85, 3.88, 22.82], [-7.22, 1.35, 22.68], [-7.24, 0.17, 24.67], [-5.35, 1.21, 24.39], [-5.85, 3.9, 25.56], [-10.69, 5.03, 6.86], [-1.78, 1.21, 6.61], [-1.78, 3.82, 6.6], [-1.78, 2.52, 8.26], [-10.69, 3.76, 8.43], [-3.56, 1.26, 8.43], [-3.56, 0.0, 10.28], [-1.78, 1.26, 10.21], [-1.78, 3.78, 10.21], [-1.78, 2.52, 12.0], [-3.56, 3.78, 12.0], [-0.0, 1.26, 12.0], [-3.56, 0.0, 13.78], [-1.78, 1.26, 13.78], [-1.78, 3.78, 13.78], [-1.78, 2.52, 15.56], [-3.56, 3.78, 15.56], [-3.56, 1.26, 15.56], [-3.56, 0.0, 17.34], [-1.78, 1.26, 17.34], [-1.78, 3.78, 17.34], [-1.78, 2.52, 19.12], [-3.56, 3.78, 19.12], [-3.56, 1.26, 19.12], [-3.57, 0.01, 20.8], [-1.74, 1.17, 20.88], [-1.96, 3.67, 20.96], [-1.79, 2.37, 22.63], [-3.54, 3.55, 23.37], [-3.57, 1.17, 22.55], [-3.62, 0.19, 24.52], [-1.77, 1.11, 24.3], [-0.6, 3.79, 25.68], [-7.12, 5.03, 6.86], [-8.91, 1.21, 6.61], [-8.91, 3.82, 6.6], [-8.9, 2.52, 8.26], [-7.12, 3.76, 8.43], [-10.69, 1.26, 8.43], [-0.0, 0.0, 10.28], [-8.91, 1.26, 10.21], [-8.91, 3.78, 10.21], [-8.91, 2.52, 12.0], [0.0, 3.78, 12.0], [-7.12, 1.26, 12.0], [0.0, 0.0, 13.78], [-8.91, 1.26, 13.78], [-8.91, 3.78, 13.78], [-8.91, 2.52, 15.56], [0.0, 3.78, 15.56], [0.0, 1.26, 15.56], [0.0, 0.0, 17.34], [-8.91, 1.26, 17.34], [-8.91, 3.78, 17.34], [-8.91, 2.52, 19.12], [0.0, 3.78, 19.12], [0.0, 1.26, 19.12], [-10.63, 0.01, 20.92], [-8.88, 1.08, 20.78], [-8.92, 3.65, 21.03], [-8.86, 2.62, 22.91], [-0.28, 3.94, 22.82], [-10.6, 1.43, 22.56], [-10.59, 0.15, 24.42], [-8.99, 1.38, 24.5], [-8.86, 3.98, 24.34], [-0.64, 1.62, 47.16], [-1.56, 2.05, 46.04], [-2.93, 1.34, 45.61], [-1.27, 3.22, 44.97], [-4.36, 4.52, 44.46], [-3.62, 0.89, 44.22], [-5.4, 3.42, 43.91], [-4.67, 2.0, 43.7], [-2.45, 0.73, 43.12], [-0.68, 3.9, 42.5], [-1.87, 4.84, 41.93], [-3.06, 3.9, 41.38], [-1.28, 0.76, 40.78], [-4.32, 1.9, 40.21], [-3.68, 3.36, 39.98], [-5.43, 0.85, 39.69], [-4.79, 4.42, 39.46], [-2.48, 3.28, 38.9], [-0.7, 1.38, 38.3], [-1.88, 2.33, 37.73], [-3.06, 1.38, 37.17], [-1.28, 3.28, 36.57], [-4.32, 4.42, 36.01], [-3.68, 0.85, 35.78], [-5.43, 3.36, 35.48], [-4.79, 1.9, 35.26], [-2.48, 0.76, 34.69], [-0.7, 3.9, 34.09], [-1.88, 4.85, 33.53], [-3.06, 3.9, 32.97], [-1.28, 0.76, 32.37], [-4.32, 1.9, 31.8], [-3.68, 3.36, 31.57], [-5.44, 0.86, 31.27], [-4.79, 4.43, 31.07], [-2.51, 3.23, 30.46], [-0.69, 1.36, 29.9], [-1.95, 2.21, 29.34], [-3.09, 1.14, 28.94], [-1.44, 3.03, 28.05], [-5.1, 4.72, 28.0], [-4.01, 0.82, 27.65], [-5.66, 3.48, 27.13], [-4.63, 2.22, 27.14], [-3.19, 0.19, 26.41], [-5.98, 1.62, 47.16], [-6.9, 2.05, 46.04], [-8.28, 1.34, 45.61], [-6.62, 3.22, 44.97], [-9.71, 4.52, 44.46], [-8.96, 0.89, 44.22], [-0.05, 3.42, 43.91], [-10.01, 2.0, 43.7], [-7.79, 0.73, 43.12], [-6.02, 3.9, 42.5], [-7.21, 4.84, 41.93], [-8.4, 3.9, 41.38], [-6.62, 0.76, 40.78], [-9.66, 1.9, 40.21], [-9.02, 3.36, 39.98], [-0.09, 0.85, 39.69], [-10.13, 4.42, 39.46], [-7.83, 3.28, 38.9], [-6.04, 1.38, 38.3], [-7.22, 2.33, 37.73], [-8.41, 1.38, 37.17], [-6.62, 3.28, 36.57], [-9.66, 4.42, 36.01], [-9.02, 0.85, 35.78], [-0.09, 3.36, 35.48], [-10.13, 1.9, 35.26], [-7.83, 0.76, 34.69], [-6.04, 3.9, 34.09], [-7.22, 4.85, 33.53], [-8.41, 3.9, 32.97], [-6.62, 0.76, 32.37], [-9.66, 1.9, 31.8], [-9.02, 3.36, 31.57], [-0.08, 0.84, 31.29], [-10.15, 4.41, 31.08], [-7.87, 3.27, 30.44], [-6.06, 1.46, 29.91], [-7.35, 2.24, 29.31], [-8.55, 1.19, 28.98], [-6.98, 2.99, 27.94], [-9.76, 4.2, 27.76], [-9.05, 0.61, 27.55], [-0.14, 3.17, 27.09], [-10.19, 1.65, 26.92], [-7.78, 0.46, 26.57]], "relaxed_positions_A": [[-3.56, 5.03, 6.86], [-5.34, 1.21, 6.61], [-5.34, 3.82, 6.6], [-5.34, 2.52, 8.26], [-3.56, 3.76, 8.43], [-7.12, 1.26, 8.43], [-7.13, 0.0, 10.28], [-5.34, 1.26, 10.21], [-5.34, 3.78, 10.21], [-5.34, 2.52, 12.0], [-7.12, 3.78, 12.0], [-3.56, 1.26, 12.0], [-7.12, 0.0, 13.78], [-5.34, 1.26, 13.78], [-5.34, 3.78, 13.78], [-5.34, 2.52, 15.56], [-7.12, 3.78, 15.56], [-7.12, 1.26, 15.56], [-7.12, 0.0, 17.34], [-5.34, 1.26, 17.34], [-5.34, 3.78, 17.34], [-5.34, 2.52, 19.12], [-7.12, 3.78, 19.12], [-7.12, 1.26, 19.12], [-7.16, 5.02, 20.97], [-5.41, 1.17, 20.9], [-5.17, 3.67, 20.95], [-5.37, 2.39, 22.67], [-6.83, 3.88, 22.82], [-7.21, 1.36, 22.67], [-7.23, 0.17, 24.68], [-5.35, 1.2, 24.38], [-5.88, 3.88, 25.54], [-10.69, 5.03, 6.86], [-1.78, 1.21, 6.61], [-1.78, 3.82, 6.6], [-1.78, 2.52, 8.26], [-10.69, 3.76, 8.43], [-3.56, 1.26, 8.43], [-3.56, 0.0, 10.28], [-1.78, 1.26, 10.21], [-1.78, 3.78, 10.21], [-1.78, 2.52, 12.0], [-3.56, 3.78, 12.0], [0.0, 1.26, 12.0], [-3.56, 0.0, 13.78], [-1.78, 1.26, 13.78], [-1.78, 3.78, 13.78], [-1.78, 2.52, 15.56], [-3.56, 3.78, 15.56], [-3.56, 1.26, 15.56], [-3.56, 0.0, 17.34], [-1.78, 1.26, 17.34], [-1.78, 3.78, 17.34], [-1.78, 2.52, 19.12], [-3.56, 3.78, 19.12], [-3.56, 1.26, 19.12], [-3.57, 0.01, 20.81], [-1.74, 1.16, 20.88], [-1.95, 3.66, 20.94], [-1.78, 2.39, 22.63], [-3.53, 3.58, 23.36], [-3.57, 1.2, 22.54], [-3.6, 0.2, 24.51], [-1.77, 1.12, 24.3], [-0.58, 3.77, 25.64], [-7.12, 5.03, 6.86], [-8.91, 1.21, 6.61], [-8.91, 3.82, 6.6], [-8.9, 2.52, 8.26], [-7.12, 3.76, 8.43], [-10.69, 1.26, 8.43], [-0.0, 0.0, 10.28], [-8.91, 1.26, 10.21], [-8.91, 3.78, 10.21], [-8.91, 2.52, 12.0], [0.0, 3.78, 12.0], [-7.12, 1.26, 12.0], [0.0, 0.0, 13.78], [-8.91, 1.26, 13.78], [-8.91, 3.78, 13.78], [-8.91, 2.52, 15.56], [0.0, 3.78, 15.56], [0.0, 1.26, 15.56], [0.0, 0.0, 17.34], [-8.91, 1.26, 17.34], [-8.91, 3.78, 17.34], [-8.91, 2.52, 19.12], [0.0, 3.78, 19.12], [0.0, 1.26, 19.12], [-10.63, 0.01, 20.94], [-8.88, 1.07, 20.78], [-8.92, 3.65, 21.03], [-8.85, 2.62, 22.9], [-0.31, 3.98, 22.82], [-10.59, 1.45, 22.56], [-10.58, 0.18, 24.44], [-8.98, 1.43, 24.51], [-8.86, 4.03, 24.28], [-0.66, 1.62, 47.12], [-1.58, 2.05, 46.0], [-2.96, 1.35, 45.58], [-1.3, 3.23, 44.93], [-4.39, 4.53, 44.42], [-3.64, 0.89, 44.18], [-5.42, 3.42, 43.87], [-4.69, 2.0, 43.66], [-2.47, 0.74, 43.08], [-0.7, 3.91, 42.46], [-1.89, 4.84, 41.9], [-3.08, 3.9, 41.34], [-1.3, 0.76, 40.74], [-4.34, 1.9, 40.17], [-3.7, 3.37, 39.95], [-5.45, 0.85, 39.65], [-4.81, 4.42, 39.42], [-2.51, 3.28, 38.86], [-0.72, 1.39, 38.26], [-1.9, 2.34, 37.7], [-3.09, 1.39, 37.13], [-1.3, 3.28, 36.54], [-4.34, 4.42, 35.97], [-3.7, 0.85, 35.74], [-5.45, 3.37, 35.45], [-4.81, 1.9, 35.22], [-2.51, 0.76, 34.65], [-0.72, 3.91, 34.05], [-1.9, 4.86, 33.49], [-3.09, 3.91, 32.93], [-1.3, 0.76, 32.33], [-4.34, 1.9, 31.77], [-3.7, 3.37, 31.54], [-5.46, 0.86, 31.24], [-4.81, 4.43, 31.02], [-2.54, 3.24, 30.41], [-0.71, 1.37, 29.86], [-1.98, 2.19, 29.31], [-3.13, 1.12, 28.93], [-1.48, 3.0, 27.99], [-5.12, 4.69, 27.98], [-4.03, 0.79, 27.63], [-5.69, 3.44, 27.11], [-4.66, 2.19, 27.11], [-3.2, 0.17, 26.4], [-6.01, 1.62, 47.12], [-6.93, 2.05, 46.0], [-8.3, 1.35, 45.58], [-6.64, 3.23, 44.93], [-9.73, 4.53, 44.42], [-8.98, 0.89, 44.18], [-0.08, 3.42, 43.87], [-10.04, 2.0, 43.66], [-7.81, 0.74, 43.08], [-6.04, 3.91, 42.46], [-7.24, 4.84, 41.9], [-8.42, 3.9, 41.34], [-6.65, 0.76, 40.74], [-9.68, 1.9, 40.17], [-9.04, 3.37, 39.95], [-0.11, 0.85, 39.65], [-10.16, 4.42, 39.42], [-7.85, 3.28, 38.86], [-6.07, 1.39, 38.26], [-7.25, 2.34, 37.7], [-8.43, 1.39, 37.13], [-6.65, 3.28, 36.54], [-9.68, 4.42, 35.97], [-9.04, 0.85, 35.74], [-0.11, 3.37, 35.45], [-10.16, 1.9, 35.22], [-7.85, 0.76, 34.65], [-6.07, 3.91, 34.05], [-7.25, 4.86, 33.49], [-8.43, 3.91, 32.93], [-6.65, 0.76, 32.33], [-9.68, 1.9, 31.77], [-9.04, 3.37, 31.54], [-0.1, 0.84, 31.25], [-10.17, 4.41, 31.04], [-7.89, 3.27, 30.41], [-6.09, 1.44, 29.87], [-7.38, 2.22, 29.29], [-8.59, 1.17, 28.97], [-7.02, 2.96, 27.9], [-9.8, 4.16, 27.76], [-9.08, 0.57, 27.55], [-0.17, 3.13, 27.07], [-10.22, 1.6, 26.89], [-7.82, 0.41, 26.56]], "largest_force_eV_per_A": 0.064}, "notes_on_the_results": {"warnings": ["The joined cell has rearranged, moving an atom of O in HfO₂ by 1.7 Å, and another search could end elsewhere.", "The crystals have begun to react or mix, and the values include that. These atoms have lost at least half of their shortest bonds to their own crystal, and are bonded to the other: 2 O of HfO₂ (from Hf to Si).", "Alone, the slab of SiO₂ has rearranged, moving an atom of O by 2.0 Å. Its bare levels are that slab's, and the work is measured against it.", "The joined cell is the search's own, and wasn't started again from the lower bare film, so it may not be the lowest. A lower one would have a higher work, and could have another line-up and dipole.", "The comparison with measurements had each search's own bare slabs and joined cell, so it doesn't test a work that is found this way."], "why_null": "Values of bare_ionisation_energy_eV, bare_electron_affinity_eV and interface_dipole_eV that aren't known to be sound are left out."}, "run_times": ["structure search with the learned potential PET-MAD and D3 (189 atoms): 502 s on 16 vCPUs (Intel Xeon).", "r²SCAN+rVV10 potentials and edges of a bulk crystal in our DFT code, 2 runs (3 to 9 atoms): 7 to 8 s each on 16 vCPUs (AMD EPYC, Intel Xeon).", "HSE06 band edges of a bulk crystal in our DFT code, 2 runs (3 to 9 atoms): 8 to 16 s each on 16 vCPUs (AMD EPYC, Intel Xeon).", "r²SCAN+rVV10 relaxation of a slab in our DFT code, 5 runs (90 to 189 atoms): 88 to 887 s each on 16 vCPUs (AMD EPYC).", "r²SCAN+rVV10 single point of a slab in our DFT code, 5 runs (90 to 189 atoms): 24 to 240 s each on 16 vCPUs (AMD EPYC, Intel Xeon).", "r²SCAN+rVV10 relaxation of the film that starts from the table's slab in our DFT code (90 atoms): 125 s on 16 vCPUs (Intel Xeon).", "r²SCAN+rVV10 single point of the film that starts from the table's slab in our DFT code (90 atoms): 36 s on 16 vCPUs (Intel Xeon).", "HSE06 band edges of HfO₂, at listed points and over the zone, in our DFT code (3 atoms): 7 s on 16 vCPUs (Intel Xeon).", "HSE06 band edges of SiO₂, at listed points and over the zone, in our DFT code (9 atoms): 8 s on 16 vCPUs (AMD EPYC)."]}